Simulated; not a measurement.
{"series": "Single impacts of Cl on bare Si(100), with buckled dimers (p(2×2)), after adding 13.5 F per nm², along the normal, aimed at a point 0.1 Å from the highest Si atom", "what_changes": "the impact's energy", "about": "These values are gathered from the members' own records, and the series may have further members that aren't given here. A pair of members is compared in the methods that have both. The methods disagree on it if two put it in opposite orders, each by more than any stated margin, and it's otherwise too close to tell if one is within that margin. Signs are counted likewise. A percentage is null where the mean size is within the margin. Agreement between methods doesn't show that they're right.", "quantities": [{"quantity": "the share of its energy that the projectile takes away, in %", "methods_and_checks": ["Each value is from one trajectory of a neutral atom into a slab at rest, by Born–Oppenheimer dynamics in VASP in the functional that is named. It hasn't been checked against measurements. The periodic cells are small, which can change what leaves and the damage. Such cells were tested against much larger ones with Ar, on a learned potential. Where either cell lost an atom off its top, both lost as many in about 70%. The counts of broken bonds differed by 28% of their mean. Bonds are judged by distance."], "members": [{"member": "5 eV", "note": "In r²SCAN: The Cl stays, and once relaxed lies 1.5 Å above the host's top, bonded to 1 Si (2.04 Å). Nothing leaves within 254 fs. Once relaxed, atoms of the slab that have moved by over 1 Å: none. The furthest move is 0.82 Å. Bonds between its remaining atoms that are broken: 1 Si–Si. New ones: none.", "r²SCAN": 0.0}, {"member": "25 eV", "note": "In r²SCAN: The Cl stays, and once relaxed lies 1.4 Å above the host's top, bonded to 1 Si (2.04 Å). Nothing leaves within 334 fs. Once relaxed, atoms of the slab that have moved by over 1 Å: 2 Si and 5 F (the deepest began 2.4 Å beneath the host's top), of which 3 took a like atom's place. The furthest move is 3.14 Å. Bonds between its remaining atoms that are broken: 3 Si–Si and 2 Si–F. New ones: 3 Si–Si and 2 Si–F (1.60 to 2.49 Å).", "r²SCAN": 0.0}]}, {"quantity": "the projectile's greatest depth beneath the host's highest atom, in Å", "methods_and_checks": ["Each value is from one trajectory of a neutral atom into a slab at rest, by Born–Oppenheimer dynamics in VASP in the functional that is named. It hasn't been checked against measurements."], "members": [{"member": "5 eV", "r²SCAN": -1.39}, {"member": "25 eV", "r²SCAN": -1.09}]}, {"quantity": "the greatest kinetic energy of any of the slab's atoms, in eV", "methods_and_checks": ["Each value is from one trajectory of a neutral atom into a slab at rest, by Born–Oppenheimer dynamics in VASP in the functional that is named. It hasn't been checked against measurements."], "members": [{"member": "5 eV", "r²SCAN": 1.66}, {"member": "25 eV", "r²SCAN": 9.75}]}, {"quantity": "the potential energy at the step with the greatest force on the projectile, in eV", "methods_and_checks": ["Single points in VASP on structures from one r²SCAN trajectory for each member, counted from the slab at rest and the projectile far away. All the methods share those structures, and what an impact leaves is partly chance, so their agreement doesn't make a jump between members a trend. No such energy has been checked against a measurement."], "members": [{"member": "5 eV", "r²SCAN": 1.49, "r²SCAN+rVV10": 1.35, "PBEsol": 1.03, "RPBE": 1.9, "HSE06": 1.74}, {"member": "25 eV", "r²SCAN": 13.07, "r²SCAN+rVV10": 12.93, "PBEsol": 12.18, "RPBE": 13.43}], "agreement": {"margin": 0.2, "all methods": {"on_each_member's_sign": {"agree": 2, "disagree": 0}, "on_each_pair's_order": {"agree": 1, "disagree": 0}}, "r²SCAN+rVV10 against r²SCAN": {"on_each_member's_sign": {"agree": 2, "disagree": 0}, "on_each_pair's_order": {"agree": 1, "disagree": 0}, "mean_difference": -0.14, "mean_absolute_difference_as_percent_of_the_mean_size": 1.9, "mean_absolute_difference_in_changes_between_members_as_percent_of_their_mean_size": 0.0}, "PBEsol against r²SCAN": {"on_each_member's_sign": {"agree": 2, "disagree": 0}, "on_each_pair's_order": {"agree": 1, "disagree": 0}, "mean_difference": -0.675, "mean_absolute_difference_as_percent_of_the_mean_size": 9.3, "mean_absolute_difference_in_changes_between_members_as_percent_of_their_mean_size": 3.7}, "RPBE against r²SCAN": {"on_each_member's_sign": {"agree": 2, "disagree": 0}, "on_each_pair's_order": {"agree": 1, "disagree": 0}, "mean_difference": 0.385, "mean_absolute_difference_as_percent_of_the_mean_size": 5.3, "mean_absolute_difference_in_changes_between_members_as_percent_of_their_mean_size": 0.4}}}, {"quantity": "the lasting energy of the relaxed slab and of all that left it, in eV", "methods_and_checks": ["Single points in VASP on structures from one r²SCAN trajectory for each member, counted from the slab at rest and the projectile far away. All the methods share those structures, and what an impact leaves is partly chance, so their agreement doesn't make a jump between members a trend. No such energy has been checked against a measurement. The periodic cells are small, which can change what leaves and the damage. Such cells were tested against much larger ones with Ar, on a learned potential. Where either cell lost an atom off its top, both lost as many in about 70%. The counts of broken bonds differed by 28% of their mean. Bonds are judged by distance."], "members": [{"member": "5 eV", "note": "One k-point couples the damage to its periodic images, so each method's value includes +0.00 eV, by which a shifted 2×2 mesh changes r²SCAN's on the same structures.", "r²SCAN": -2.24, "r²SCAN+rVV10": -2.38, "PBEsol": -2.34, "RPBE": -1.79}, {"member": "25 eV", "note": "One k-point couples the damage to its periodic images, so each method's value includes +0.06 eV, by which a shifted 2×2 mesh changes r²SCAN's on the same structures.", "r²SCAN": 0.23, "r²SCAN+rVV10": 0.02, "PBEsol": -0.3, "RPBE": 0.82}], "agreement": {"margin": 0.3, "all methods": {"on_each_member's_sign": {"agree": 1, "disagree": 0, "too_close_to_tell": 1}, "on_each_pair's_order": {"agree": 1, "disagree": 0}}, "r²SCAN+rVV10 against r²SCAN": {"on_each_member's_sign": {"agree": 1, "disagree": 0, "too_close_to_tell": 1}, "on_each_pair's_order": {"agree": 1, "disagree": 0}, "mean_difference": -0.175, "mean_absolute_difference_as_percent_of_the_mean_size": 14.2, "mean_absolute_difference_in_changes_between_members_as_percent_of_their_mean_size": 2.8}, "PBEsol against r²SCAN": {"on_each_member's_sign": {"agree": 1, "disagree": 0, "too_close_to_tell": 1}, "on_each_pair's_order": {"agree": 1, "disagree": 0}, "mean_difference": -0.315, "mean_absolute_difference_as_percent_of_the_mean_size": 25.5, "mean_absolute_difference_in_changes_between_members_as_percent_of_their_mean_size": 17.4}, "RPBE against r²SCAN": {"on_each_member's_sign": {"agree": 1, "disagree": 0, "too_close_to_tell": 1}, "on_each_pair's_order": {"agree": 1, "disagree": 0}, "mean_difference": 0.52, "mean_absolute_difference_as_percent_of_the_mean_size": 42.1, "mean_absolute_difference_in_changes_between_members_as_percent_of_their_mean_size": 5.7}}}]}